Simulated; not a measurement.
{"reaction": "RhCl(CO)2 + PH3 → Rh(PH2)(CO)2 + HCl", "what": "Protolysis in the gas: the PH2 of PH3 takes the place of Cl on Rh, and that leaves with its H.", "about": "One reaction of two uncharged molecules in the gas. The first is a precursor for atomic layer or chemical vapour deposition, a fragment of one or the product of its earlier exchanges, and the other a co-reactant, etchant, by-product or radical that it may meet. Such reactions run where doses overlap, and are only analogues of those on a surface. The reaction was listed by rule, so the same pair may react faster in another way, and its molecules may never have been made. Each is taken as a monomer, though some, such as BH3 and many of Al's, dimerise. Formulas show which atoms are joined, and no multiple bonds.", "method": {"program": "PySCF 2.15.1, in Gaussian basis sets with density fitting. Elements beyond Kr have scalar-relativistic core potentials, and lighter ones no relativity.", "search": "The learned potential OrbMol-v2 searched each molecule's shapes, conformers and spins. It sought the path from random guesses with the bonds half made, and by drawing the free molecules together, and followed each saddle down on both sides. Isomers of one complex are taken to interconvert freely.", "structures": "The lowest few forms of each molecule and the lowest path's saddles were relaxed in ωB97X-D3(BJ), in def2-TZVP with def2-SVP on C and H. So were that path's intermediates, and the reactants' complex and the deepest one where the potential binds them by over 34 kJ/mol, in one whole spin. That functional also gave the harmonic vibrations (by finite differences), the dipoles, the Mayer bond orders and the Hirshfeld charges, whose free atoms are spherical, spin-restricted Hartree–Fock ones.", "energies": "Single points on those structures in def2-TZVPD, with no counterpoise correction. ωB97M-V is the main method, and each molecule has the spin that is lowest in it. Open shells are unrestricted, and so is a singlet saddle, pair's complex or molecule with a partly filled d shell, where ωB97X-D3(BJ) finds that lower. Those states were tested for stability only in that functional, from which the others start. The d⁰ molecules of Cr, Ru and Os were tested too, unless a doubt says otherwise, but are taken as open shells only where all four functionals prefer that by 8 kJ/mol or more, since exact exchange favours it. Other singlet molecules are restricted and untested. r²SCAN has no exact exchange, and usually puts barriers too low. Spin–orbit coupling is left out, but for the levels of free O, OH and halogen atoms, which are from separate first-order PBE0 runs in our DFT code.", "CCSD(T)": "On restricted Hartree–Fock orbitals with a frozen core, in def2-TZVPP, plus MP2's change on going to def2-QZVPP. It isn't extrapolated to a complete basis. Transition metals' outer s and p shells, and the d shells of Ga to Br and In to I, are correlated in these valence bases with no counterpoise correction, which overbinds their saddles and complexes (by up to 26 kJ/mol, or 39%, in a few tests in MP2).", "thermal_terms": "Ideal gases at 1 bar, of rigid rotors with unscaled harmonic vibrations, each in one conformer. The entropy of modes under about 100 cm⁻¹ is damped by Grimme's formula. All the methods share these terms.", "rates": "Transition-state theory from the free reactants over each saddle, with Eckart's tunnelling. That is in series with their meeting, as hard spheres 5 Å across, and with the products' parting, by detailed balance with such a meeting (or for a single product, with its falling apart at kT/h). They're forward rates, in the limit of high pressure, with any complex in a steady state. An error of 10 kJ/mol changes one eightfold at 300 °C. The shared entropies' error can be tenfold too, and isn't in the spread."}, "known_errors": ["Against measurements on small molecules, ωB97M-V missed three of our five marks. Its reaction enthalpies are off by 7 kJ/mol on average (8%) in 27 cases with no transition metal, which passed, and by 20 (24%) in 14 with one, which missed. Its 16 rates of abstraction are off threefold on average, which passed. Its 12 other rates are off twentyfold, and their changes between like cases by 106%, which missed. The worst are its only two of transition metals: Ti(NMe2)4 with NH3 is ten million times too slow, for no known reason, and Fe(CO)4 with H2, which changes spin, 20,000 times too fast. Its 20 activation energies are off by 7 kJ/mol (42%), which missed. In that order CCSD(T), which lacks that Ti case, is off by 6%, 16%, elevenfold, eightfold and 21%. Four more cases have no calculated rate. Nearly all the rates are of silanes and germanes, and none is of Mo, W, Ru, Rh or Ir, nor of an exchange between centres, a silylation, an addition to an oxo or a transfer of O.", "In 47 random cases with a rate, most of them small, a separate search from other random starts gave one over ten times higher in 1 (2%), by 300,000 times, and over ten times lower in 2.", "DFT refines only the potential's lowest saddle for a stage, unless that fails. "], "molecules": {"RhCl(CO)2": {"spin": "singlet", "reacting_bonds": ["Rh–Cl 2.24 Å, order 0.84"], "charges_e": ["Rh +0.27"], "dipole_D": 3.4, "symmetry_number": 1}, "PH3": {"spin": "singlet", "reacting_bonds": ["H–P 1.42 Å, order 0.98"], "dipole_D": 0.72, "symmetry_number": 3}, "Rh(PH2)(CO)2": {"spin": "singlet", "reacting_bonds": ["Rh–P 2.27 Å, order 0.99"], "charges_e": ["Rh +0.16"], "dipole_D": 1.12, "symmetry_number": 1}, "HCl": {"spin": "singlet", "reacting_bonds": ["H–Cl 1.28 Å, order 0.99"], "dipole_D": 1.26, "symmetry_number": 1}}, "reaction_enthalpy_at_298_K_kJ_mol": {"ωB97M-V": 45.7, "PW6B95-D3(BJ)": 39.5, "PBE0-D3(BJ)": 34.8, "r²SCAN-D4": 37.5, "CCSD(T)": 37.6, "range": "10.9 kJ/mol, 28% of their mean size", "signs": "agree"}, "of_which_zero_point_kJ_mol": -3.6, "reaction_entropy_at_298_K_J_mol_K": -3.2, "ωB97M-V_reaction_free_energy_at_1_bar_kJ_mol": {"100 °C": 47.0, "200 °C": 47.2, "300 °C": 47.2, "400 °C": 47.1}, "paths": [{"whole_spin": "singlet", "tries": 64, "path": "The lowest found. A lower one may exist.", "stages": [{"no_barrier": "On the potential the free products can fall together into the reactants' complex with no barrier. ωB97X-D3(BJ) single points at 20 places on that approach, from +2 to -222 kJ/mol over those molecules in their lowest spins, show none over 4 kJ/mol, though one between two of them wouldn't show, and that functional and basis tend to bind more than ωB97M-V does."}], "lowest_complexes_found": [{"what": "the reactants' complex", "enthalpy_over_the_free_reactants_at_298_K_kJ_mol": {"ωB97M-V": -142.7, "PW6B95-D3(BJ)": -139.2, "PBE0-D3(BJ)": -147.1, "r²SCAN-D4": -143.2, "range": "7.9 kJ/mol, 6% of their mean size", "signs": "agree"}, "entropy_at_298_K_J_mol_K": -154.5, "parting": ["Rh–Cl 2.33 Å, order 0.68", "H–P 1.40 Å, order 0.95"], "forming": ["Rh–P 2.29 Å, order 0.72", "H–Cl 3.17 Å, order 0.00"], "charge_on_the_first_reactants_atoms_e": -0.23}]}], "rates": {"no_saddle": "The methods enter only by the reaction's free energy, so their agreement says nothing of the rate's error.", "°C": [100, 200, 300, 400], "log10_rate_constant_cm3_per_molecule_and_s": {"ωB97M-V": [-16.0, -14.6, -13.6, -12.9], "PW6B95-D3(BJ)": [-15.1, -13.9, -13.0, -12.4], "PBE0-D3(BJ)": [-14.4, -13.4, -12.6, -12.1], "r²SCAN-D4": [-14.8, -13.6, -12.9, -12.3], "CCSD(T)": [-14.8, -13.7, -12.9, -12.3], "range": [1.6, 1.2, 1.0, 0.8]}, "ωB97M-V_log10_chance_per_collision": [-6.6, -5.2, -4.3, -3.7], "ωB97M-V_limited_at_300_°C_by": "the products' parting, so this is only a ceiling, and the need to line up can make the real rate far lower"}, "doubts": ["Some of these results are doubtful; see the notes after them."], "notes_on_the_results": {"doubts": ["At 100 °C and 1 bar a complex's free energy in ωB97M-V is 85 kJ/mol under both the free reactants' and the products'. So once collisions have cooled it the pair can be held there, and the products may come far more slowly than this rate, which counts only free reactants."]}, "run_times": ["search over shapes, conformers and spins, with the learned potential OrbMol-v2, 4 runs (2 to 8 atoms): 10 to 34 s each on 4 vCPUs (AMD EPYC, Intel Xeon).", "ωB97X-D3(BJ) relaxations and vibrations, and single points in four functionals, in PySCF, 2 runs (6 to 8 atoms): 1,873 to 2,421 s each on 16 vCPUs (AMD EPYC).", "ωB97X-D3(BJ) relaxations and vibrations, and single points in four functionals, in PySCF, 2 runs (2 to 4 atoms): 8 to 21 s each on 4 vCPUs (AMD EPYC).", "search for a reaction's path, with the learned potential OrbMol-v2 (10 atoms): 209 s on 16 vCPUs (AMD EPYC).", "ωB97X-D3(BJ) single points along a path, in PySCF (10 atoms): 666 s on 8 vCPUs (AMD EPYC).", "ωB97X-D3(BJ) relaxation of a complex, its vibrations, and single points in four functionals, in PySCF (10 atoms): 905 s on 8 vCPUs (AMD EPYC).", "CCSD(T) in a triple-zeta basis, and MP2 in that and a quadruple-zeta one, in PySCF, 2 runs (6 to 8 atoms): 564 to 995 s each on 8 vCPUs (AMD EPYC).", "CCSD(T) in a triple-zeta basis, and MP2 in that and a quadruple-zeta one, in PySCF, 2 runs (2 to 4 atoms): 4 to 7 s each on 4 vCPUs (AMD EPYC)."]}